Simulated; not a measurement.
{"formula": "Ba6Al5N", "space_group": "R-3c", "property": "Bader charges", "method": {"name": "r²SCAN, with Bader's analysis of the density", "program": "our DFT code", "known_error": "In our tests on over 100 crystals, our DFT code's and VASP's mean charges of an element differed by 0.01 e in the median, and by about 0.3 e at most, in perchlorates, where our DFT code's match a calculation with all the electrons."}, "notes": ["Sites are numbered by element in the order of the structure's list, and are given only where an element's atoms differ by 0.05 e or more.", "A Bader charge is not an oxidation state: in a salt it's usually smaller, and in an alloy it also counts how the atoms share the space.", "Our own script averages the atoms' charges, and gives any maximum of the density on a bond between two like atoms of a non-metal or metalloid to those atoms.", "Electrons between the atoms, as in an electride, count as an atom's unless the density has a maximum there."], "values": {"mean_charges_e": {"Ba": 1.11, "Al": -0.97, "N": -1.85}, "charges_of_unlike_sites_e": {"Al1": -1.1, "Al2": -0.88}, "mean_basin_volumes_Å3": {"Ba": 32.5, "Al": 37.4, "N": 20.0}}, "structure": {"cell": {"a": 8.058, "c": 42.909}, "sites": [["Ba", "36f", 0.0121, 0.4469, 0.202], ["Al", "12c", 0, 0, 0.1985], ["Al", "18e", 0.8043, 0, 0.25], ["N", "6b", 0, 0, 0]], "relaxed_in": "r²SCAN", "starting_structure": "a guess, made by putting other elements into another crystal's structure, and relaxing or resizing it with learned potentials"}, "ground_state": {"method": "r²SCAN", "program": "our DFT code", "energy_above_hull_meV_per_atom": 44, "magnetic_order": "none"}, "run_times": {"this_property": ["Our DFT code, r²SCAN single point with Bader charges (24 atoms, 108 k-points): 17 s on 16 vCPUs (AMD EPYC)."]}}